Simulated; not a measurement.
{"series": "OH replaced by F, on hydroxylated monoclinic HfO₂(001), with 7.6 bridging OH per nm²", "what_changes": "the coverage", "about": "These values are gathered from the members' own records, and the series may have further members that aren't given here. A pair of members is compared in the methods that have both. The methods disagree on it if two put it in opposite orders, each by more than any stated margin, and it's otherwise too close to tell if one is within that margin. Signs are counted likewise. A percentage is null where the mean size is within the margin. Agreement between methods doesn't show that they're right.", "quantities": [{"quantity": "the mean energy of OH(surface) + HF(g) → F(surface) + H₂O(g), in eV", "methods_and_checks": ["r²SCAN+rVV10, on the lowest structures that a search on learned potentials and DFT's relaxations found. A mean or a change counts from the starting surface. RPBE, rev-vdW-DF2 and HSE06 are single points on the r²SCAN+rVV10 structures and lattice, and of those only rev-vdW-DF2 has dispersion. The cell keeps the untreated lattice, so a modified layer can be strained. Energies have no zero-point, thermal or spin–orbit terms, and none is a barrier. These values haven't been checked against measurements."], "members": [{"member": "0.9 per nm², or 1/4 for each (1×1) cell of the unreconstructed face", "note": "The added atoms lie on the surface, and break none of its back bonds.", "r²SCAN+rVV10": -0.46, "RPBE": -0.57, "rev-vdW-DF2": -0.43, "HSE06": -0.49}, {"member": "1.9 per nm², or 1/2 for each (1×1) cell of the unreconstructed face", "note": "The added atoms lie on the surface, and break none of its back bonds.", "r²SCAN+rVV10": -0.46, "RPBE": -0.56, "rev-vdW-DF2": -0.43, "HSE06": -0.48}, {"member": "3.8 per nm², or 1 for each (1×1) cell of the unreconstructed face", "note": "The added atoms lie on the surface, and break none of its back bonds.", "r²SCAN+rVV10": -0.45, "RPBE": -0.55, "rev-vdW-DF2": -0.42, "HSE06": -0.47}, {"member": "5.7 per nm², or 3/2 for each (1×1) cell of the unreconstructed face", "note": "The added atoms lie on the surface, and break none of its back bonds.", "r²SCAN+rVV10": -0.38, "RPBE": -0.5, "rev-vdW-DF2": -0.35, "HSE06": -0.41}, {"member": "7.6 per nm², or 2 for each (1×1) cell of the unreconstructed face", "note": "The added atoms lie on the surface, and break none of its back bonds.", "r²SCAN+rVV10": -0.37, "RPBE": -0.49, "rev-vdW-DF2": -0.34, "HSE06": -0.4}], "agreement": {"margin": 0.03, "all methods": {"on_each_member's_sign": {"agree": 5, "disagree": 0}, "on_each_pair's_order": {"agree": 6, "disagree": 0, "too_close_to_tell": 4}}, "RPBE against r²SCAN+rVV10": {"on_each_member's_sign": {"agree": 5, "disagree": 0}, "on_each_pair's_order": {"agree": 6, "disagree": 0, "too_close_to_tell": 4}, "mean_difference": -0.11, "mean_absolute_difference_as_percent_of_the_mean_size": 25.9, "mean_absolute_difference_in_changes_between_members_as_percent_of_their_mean_size": 23.1}, "rev-vdW-DF2 against r²SCAN+rVV10": {"on_each_member's_sign": {"agree": 5, "disagree": 0}, "on_each_pair's_order": {"agree": 6, "disagree": 0, "too_close_to_tell": 4}, "mean_difference": 0.03, "mean_absolute_difference_as_percent_of_the_mean_size": 7.1, "mean_absolute_difference_in_changes_between_members_as_percent_of_their_mean_size": 0.0}, "HSE06 against r²SCAN+rVV10": {"on_each_member's_sign": {"agree": 5, "disagree": 0}, "on_each_pair's_order": {"agree": 6, "disagree": 0, "too_close_to_tell": 4}, "mean_difference": -0.026, "mean_absolute_difference_as_percent_of_the_mean_size": 6.1, "mean_absolute_difference_in_changes_between_members_as_percent_of_their_mean_size": 11.5}}}, {"quantity": "the rise of the vacuum level over the slab's inside, in eV", "methods_and_checks": ["r²SCAN+rVV10, on the lowest structures that a search on learned potentials and DFT's relaxations found. A mean or a change counts from the starting surface. RPBE, rev-vdW-DF2 and HSE06 are single points on the r²SCAN+rVV10 structures and lattice, and of those only rev-vdW-DF2 has dispersion. The cell keeps the untreated lattice, so a modified layer can be strained. Energies have no zero-point, thermal or spin–orbit terms, and none is a barrier. These values haven't been checked against measurements."], "members": [{"member": "0.9 per nm², or 1/4 for each (1×1) cell of the unreconstructed face", "r²SCAN+rVV10": 0.16, "RPBE": 0.15, "rev-vdW-DF2": 0.15, "HSE06": 0.17}, {"member": "1.9 per nm², or 1/2 for each (1×1) cell of the unreconstructed face", "r²SCAN+rVV10": 0.34, "RPBE": 0.33, "rev-vdW-DF2": 0.33, "HSE06": 0.35}, {"member": "3.8 per nm², or 1 for each (1×1) cell of the unreconstructed face", "r²SCAN+rVV10": 0.78, "RPBE": 0.75, "rev-vdW-DF2": 0.76, "HSE06": 0.79}, {"member": "5.7 per nm², or 3/2 for each (1×1) cell of the unreconstructed face", "r²SCAN+rVV10": 0.9, "RPBE": 0.86, "rev-vdW-DF2": 0.87, "HSE06": 0.92}, {"member": "7.6 per nm², or 2 for each (1×1) cell of the unreconstructed face", "r²SCAN+rVV10": 0.87, "RPBE": 0.84, "rev-vdW-DF2": 0.85, "HSE06": 0.89}], "agreement": {"margin": 0.03, "all methods": {"on_each_member's_sign": {"agree": 5, "disagree": 0}, "on_each_pair's_order": {"agree": 9, "disagree": 0, "too_close_to_tell": 1}}, "RPBE against r²SCAN+rVV10": {"on_each_member's_sign": {"agree": 5, "disagree": 0}, "on_each_pair's_order": {"agree": 9, "disagree": 0, "too_close_to_tell": 1}, "mean_difference": -0.024, "mean_absolute_difference_as_percent_of_the_mean_size": 3.9, "mean_absolute_difference_in_changes_between_members_as_percent_of_their_mean_size": 4.0}, "rev-vdW-DF2 against r²SCAN+rVV10": {"on_each_member's_sign": {"agree": 5, "disagree": 0}, "on_each_pair's_order": {"agree": 9, "disagree": 0, "too_close_to_tell": 1}, "mean_difference": -0.018, "mean_absolute_difference_as_percent_of_the_mean_size": 3.0, "mean_absolute_difference_in_changes_between_members_as_percent_of_their_mean_size": 2.5}, "HSE06 against r²SCAN+rVV10": {"on_each_member's_sign": {"agree": 5, "disagree": 0}, "on_each_pair's_order": {"agree": 9, "disagree": 0, "too_close_to_tell": 1}, "mean_difference": 0.014, "mean_absolute_difference_as_percent_of_the_mean_size": 2.3, "mean_absolute_difference_in_changes_between_members_as_percent_of_their_mean_size": 1.5}}}, {"quantity": "the energy to take off HfF₄(g), in eV", "methods_and_checks": ["r²SCAN+rVV10. Each value is one local removal from the lowest structure that a search found, with ligands from within 5 Å. What stays behind was only relaxed, so a value is an upper bound, and can jump by several eV between members with the atom that was within reach and how well its hole heals. All the methods share those structures, so their agreement doesn't make such a jump a trend in etching. None has been checked against a measurement. RPBE, rev-vdW-DF2 and HSE06 are single points on the r²SCAN+rVV10 structures and lattice, and of those only rev-vdW-DF2 has dispersion. The cell keeps the untreated lattice, so a modified layer can be strained. Energies have no zero-point, thermal or spin–orbit terms, and none is a barrier."], "members": [{"member": "5.7 per nm², or 3/2 for each (1×1) cell of the unreconstructed face", "note": "Bonds cut: 4 Hf–O and 6 Hf–F. It had 2 of its 4 ligands, and took 2 from other atoms.", "r²SCAN+rVV10": 6.4, "RPBE": 3.07, "rev-vdW-DF2": 5.3, "HSE06": 4.97}, {"member": "7.6 per nm², or 2 for each (1×1) cell of the unreconstructed face", "note": "Bonds cut: 4 Hf–O and 6 Hf–F. It had 2 of its 4 ligands, and took 2 from other atoms.", "r²SCAN+rVV10": 6.76, "RPBE": 3.52, "rev-vdW-DF2": 5.68, "HSE06": 5.38}], "agreement": {"margin": 0.03, "all methods": {"on_each_member's_sign": {"agree": 2, "disagree": 0}, "on_each_pair's_order": {"agree": 1, "disagree": 0}}, "RPBE against r²SCAN+rVV10": {"on_each_member's_sign": {"agree": 2, "disagree": 0}, "on_each_pair's_order": {"agree": 1, "disagree": 0}, "mean_difference": -3.29, "mean_absolute_difference_as_percent_of_the_mean_size": 49.9, "mean_absolute_difference_in_changes_between_members_as_percent_of_their_mean_size": 25.0}, "rev-vdW-DF2 against r²SCAN+rVV10": {"on_each_member's_sign": {"agree": 2, "disagree": 0}, "on_each_pair's_order": {"agree": 1, "disagree": 0}, "mean_difference": -1.09, "mean_absolute_difference_as_percent_of_the_mean_size": 16.6, "mean_absolute_difference_in_changes_between_members_as_percent_of_their_mean_size": 5.6}, "HSE06 against r²SCAN+rVV10": {"on_each_member's_sign": {"agree": 2, "disagree": 0}, "on_each_pair's_order": {"agree": 1, "disagree": 0}, "mean_difference": -1.41, "mean_absolute_difference_as_percent_of_the_mean_size": 21.4, "mean_absolute_difference_in_changes_between_members_as_percent_of_their_mean_size": 13.9}}}]}